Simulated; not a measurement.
{"reaction": "TiF4 + SiH3N(CH3)2 → Ti(N(CH3)2)F3 + SiH3F", "what": "Exchange of ligands in the gas: F on Ti changes places with N(CH3)2 on the Si of SiH3N(CH3)2.", "about": "One reaction of two uncharged molecules in the gas. The first is a precursor for atomic layer or chemical vapour deposition, a fragment of one or the product of its earlier exchanges, and the other a co-reactant, etchant, by-product or radical that it may meet. Such reactions run where doses overlap, and are only analogues of those on a surface. The reaction was listed by rule, so the same pair may react faster in another way, and its molecules may never have been made. Each is taken as a monomer, though some, such as BH3 and many of Al's, dimerise. Formulas show which atoms are joined, and no multiple bonds.", "method": {"program": "PySCF 2.15.1, in Gaussian basis sets with density fitting. Elements beyond Kr have scalar-relativistic core potentials, and lighter ones no relativity.", "search": "The learned potential OrbMol-v2 searched each molecule's shapes, conformers and spins. It sought the path from random guesses with the bonds half made, and by drawing the free molecules together, and followed each saddle down on both sides. Isomers of one complex are taken to interconvert freely.", "structures": "The lowest few forms of each molecule and the lowest path's saddles were relaxed in ωB97X-D3(BJ), in def2-TZVP with def2-SVP on C and H. So were that path's intermediates, and the reactants' complex and the deepest one where the potential binds them by over 34 kJ/mol, in one whole spin. That functional also gave the harmonic vibrations (by finite differences), the dipoles, the Mayer bond orders and the Hirshfeld charges, whose free atoms are spherical, spin-restricted Hartree–Fock ones.", "energies": "Single points on those structures in def2-TZVPD, with no counterpoise correction. ωB97M-V is the main method, and each molecule has the spin that is lowest in it. Open shells are unrestricted, and so is a singlet saddle, pair's complex or molecule with a partly filled d shell, where ωB97X-D3(BJ) finds that lower. Those states were tested for stability only in that functional, from which the others start. The d⁰ molecules of Cr, Ru and Os were tested too, unless a doubt says otherwise, but are taken as open shells only where all four functionals prefer that by 8 kJ/mol or more, since exact exchange favours it. Other singlet molecules are restricted and untested. r²SCAN has no exact exchange, and usually puts barriers too low. Spin–orbit coupling is left out, but for the levels of free O, OH and halogen atoms, which are from separate first-order PBE0 runs in our DFT code.", "CCSD(T)": "On restricted Hartree–Fock orbitals with a frozen core, in def2-TZVPP, plus MP2's change on going to def2-QZVPP. It isn't extrapolated to a complete basis. Transition metals' outer s and p shells, and the d shells of Ga to Br and In to I, are correlated in these valence bases with no counterpoise correction, which overbinds their saddles and complexes (by up to 26 kJ/mol, or 39%, in a few tests in MP2).", "thermal_terms": "Ideal gases at 1 bar, of rigid rotors with unscaled harmonic vibrations, each in one conformer. The entropy of modes under about 100 cm⁻¹ is damped by Grimme's formula. All the methods share these terms.", "rates": "Transition-state theory from the free reactants over each saddle, with Eckart's tunnelling. That is in series with their meeting, as hard spheres 5 Å across, and with the products' parting, by detailed balance with such a meeting (or for a single product, with its falling apart at kT/h). They're forward rates, in the limit of high pressure, with any complex in a steady state. An error of 10 kJ/mol changes one eightfold at 300 °C. The shared entropies' error can be tenfold too, and isn't in the spread."}, "known_errors": ["Against measurements on small molecules, ωB97M-V missed three of our five marks. Its reaction enthalpies are off by 7 kJ/mol on average (8%) in 27 cases with no transition metal, which passed, and by 20 (24%) in 14 with one, which missed. Its 16 rates of abstraction are off threefold on average, which passed. Its 12 other rates are off twentyfold, and their changes between like cases by 106%, which missed. The worst are its only two of transition metals: Ti(NMe2)4 with NH3 is ten million times too slow, for no known reason, and Fe(CO)4 with H2, which changes spin, 20,000 times too fast. Its 20 activation energies are off by 7 kJ/mol (42%), which missed. In that order CCSD(T), which lacks that Ti case, is off by 6%, 16%, elevenfold, eightfold and 21%. Four more cases have no calculated rate. Nearly all the rates are of silanes and germanes, and none is of Mo, W, Ru, Rh or Ir, nor of an exchange between centres, a silylation, an addition to an oxo or a transfer of O.", "In 47 random cases with a rate, most of them small, a separate search from other random starts gave one over ten times higher in 1 (2%), by 300,000 times, and over ten times lower in 2.", "DFT refines only the potential's lowest saddle for a stage, unless that fails. "], "molecules": {"TiF4": {"spin": "singlet", "reacting_bonds": ["Ti–F 1.74 Å, order 0.98"], "dipole_D": 0.0, "symmetry_number": 12}, "SiH3N(CH3)2": {"spin": "singlet", "reacting_bonds": ["Si–N 1.72 Å, order 1.11"], "charges_e": ["Si +0.34"], "dipole_D": 1.06, "symmetry_number": 1}, "Ti(N(CH3)2)F3": {"spin": "singlet", "reacting_bonds": ["Ti–N 1.83 Å, order 1.12"], "dipole_D": 3.74, "symmetry_number": 1}, "SiH3F": {"spin": "singlet", "reacting_bonds": ["Si–F 1.61 Å, order 1.06"], "charges_e": ["Si +0.43"], "dipole_D": 1.32, "symmetry_number": 3}}, "reaction_enthalpy_at_298_K_kJ_mol": {"ωB97M-V": -6.2, "PW6B95-D3(BJ)": -12.6, "PBE0-D3(BJ)": -6.8, "r²SCAN-D4": -7.7, "CCSD(T)": -22.3, "range": "16.1 kJ/mol, 145% of their mean size", "signs": "agree"}, "of_which_zero_point_kJ_mol": -1.2, "reaction_entropy_at_298_K_J_mol_K": 7.3, "ωB97M-V_reaction_free_energy_at_1_bar_kJ_mol": {"100 °C": -8.6, "200 °C": -8.7, "300 °C": -8.8, "400 °C": -8.9}, "paths": [{"whole_spin": "singlet", "tries": 128, "path": "The lowest found. A lower one may exist.", "stages": [{"saddle_between": "the reactants' complex and the products' complex, by descents on the potential, whose saddle is like this one", "imaginary_mode_cm-1": "107i", "enthalpy_over_the_free_reactants_at_298_K_kJ_mol": {"ωB97M-V": -0.1, "PW6B95-D3(BJ)": -1.6, "PBE0-D3(BJ)": 3.1, "r²SCAN-D4": -4.4, "CCSD(T)": -12.0, "range": "15.1 kJ/mol, of values near zero", "signs": "differ"}, "of_which_zero_point_kJ_mol": 7.4, "entropy_at_298_K_J_mol_K": -182.3, "parting": ["Ti–F 2.09 Å, order 0.34", "Si–N 2.03 Å, order 0.56"], "forming": ["Ti–N 2.00 Å, order 0.74", "Si–F 1.77 Å, order 0.65"], "charge_on_the_first_reactants_atoms_e": -0.14, "structure_Å": "Ti 0.00 0.00 0.00; F -0.88 -0.53 1.42; F -1.80 0.86 -0.62; F 1.40 -1.07 0.08; F 0.74 1.59 0.01; C -1.18 -1.95 -1.62; H -0.49 -2.72 -1.23; H -2.01 -1.82 -0.90; H -1.61 -2.30 -2.57; N -0.47 -0.67 -1.82; C 0.63 -0.82 -2.77; H 0.23 -0.99 -3.78; H 1.24 0.09 -2.79; H 1.28 -1.67 -2.49; Si -1.77 0.79 -2.39; H -2.93 1.73 -2.37; H -2.29 -0.23 -3.36; H -0.64 1.59 -2.92"}], "lowest_complexes_found": [{"what": "the reactants' complex", "enthalpy_over_the_free_reactants_at_298_K_kJ_mol": {"ωB97M-V": -67.7, "PW6B95-D3(BJ)": -64.8, "PBE0-D3(BJ)": -60.1, "r²SCAN-D4": -66.7, "range": "7.6 kJ/mol, 12% of their mean size", "signs": "agree"}, "entropy_at_298_K_J_mol_K": -170.0, "parting": ["Ti–F 1.78 Å, order 0.89", "Si–N 1.79 Å, order 0.87"], "forming": ["Ti–N 2.31 Å, order 0.37", "Si–F 2.94 Å, order 0.00"], "charge_on_the_first_reactants_atoms_e": -0.23}]}], "rates": {"°C": [100, 200, 300, 400], "log10_rate_constant_cm3_per_molecule_and_s": {"ωB97M-V": [-16.0, -15.8, -15.7, -15.5], "PW6B95-D3(BJ)": [-15.7, -15.6, -15.5, -15.4], "PBE0-D3(BJ)": [-16.4, -16.1, -15.9, -15.8], "r²SCAN-D4": [-15.4, -15.3, -15.3, -15.2], "CCSD(T)": [-14.3, -14.5, -14.6, -14.6], "range": [2.1, 1.6, 1.3, 1.2]}, "ωB97M-V_log10_chance_per_collision": [-6.5, -6.4, -6.3, -6.2], "ωB97M-V_limited_at_300_°C_by": "a saddle", "ωB97M-V_tunnelling_factor_at_the_highest_saddle": [1.0, 1.0, 1.0, 1.0]}, "doubts": ["Some of these results are doubtful; see the notes after them."], "notes_on_the_results": {"doubts": ["Its highest saddle lies below the free reactants in electronic energy, where transition-state theory overstates the rate. No barrier was sought on the way into the complex before it."]}, "run_times": ["search over shapes, conformers and spins, with the learned potential OrbMol-v2, 4 runs (5 to 13 atoms): 13 to 36 s each on 4 vCPUs (AMD EPYC, Intel Xeon).", "ωB97X-D3(BJ) relaxations and vibrations, and single points in four functionals, in PySCF, 2 runs (5 to 13 atoms): 105 to 729 s each on 8 vCPUs (AMD EPYC, Intel Xeon).", "ωB97X-D3(BJ) relaxations and vibrations, and single points in four functionals, in PySCF, 2 runs (5 to 13 atoms): 30 to 245 s each on 4 vCPUs (AMD EPYC).", "search for a reaction's path, with the learned potential OrbMol-v2, 2 runs (18 atoms): 442 to 524 s each on 16 vCPUs (AMD EPYC).", "ωB97X-D3(BJ) saddle search and vibrations, and single points in four functionals, in PySCF (18 atoms): 827 s on 16 vCPUs (Intel Xeon).", "ωB97X-D3(BJ) relaxation of a complex, its vibrations, and single points in four functionals, in PySCF (18 atoms): 1,589 s on 16 vCPUs (AMD EPYC).", "CCSD(T) in a triple-zeta basis, and MP2 in that and a quadruple-zeta one, in PySCF (18 atoms): 5,927 s on 32 vCPUs (AMD EPYC).", "CCSD(T) in a triple-zeta basis, and MP2 in that and a quadruple-zeta one, in PySCF, 2 runs (5 to 13 atoms): 162 to 349 s each on 8 vCPUs (AMD EPYC).", "CCSD(T) in a triple-zeta basis, and MP2 in that and a quadruple-zeta one, in PySCF (13 atoms): 1,609 s on 16 vCPUs (Intel Xeon).", "CCSD(T) in a triple-zeta basis, and MP2 in that and a quadruple-zeta one, in PySCF (5 atoms): 18 s on 4 vCPUs (AMD EPYC)."]}